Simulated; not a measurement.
{"material": "F-43m ZnTe(110) on Pna2₁ BiInO₃(010)", "family": "junctions of semiconductors and insulators", "design": {"substrate": "BiInO3", "film": "ZnTe", "fit": 1}, "method": "One abrupt interface between two stoichiometric slabs in vacuum, at 0 K, with the film strained to the substrate. Indices are on the axes of each space group's standard setting. Each crystal was relaxed beforehand in r²SCAN+rVV10 in VASP. The learned potential PET-MAD ranked its faces and endings, and with D3 chose the arrangement, and but for magnetic metals and some other magnets set the film's thinning and inner displacements and each slab's far face, which DFT holds as they are. r²SCAN+rVV10 in our DFT code (PAW, 480 eV, dipole correction) relaxed up to 6 Å on each side of the interface, and the same atoms of each slab alone, for up to three pairs of endings. The values are those of the pair with the highest work of separation less the cost of its two cuts, which is the potential's less what the bare slabs gain in DFT. Band edges are those of the unstrained bulk crystals in HSE06, plus any spin–orbit shift, lined up by the atoms' potentials in each slab's middle, and followed to the interface along any field there. The spin–orbit shifts of BiInO₃ are HSE06's own, on that build. They're how far the whole zone's edges move, against the mean potential, when the coupling is turned on. The spin–orbit shifts of ZnTe are from r²SCAN in VASP.", "check_against_measurements": {"summary": "The valence offsets were compared with published measurements on 103 pairs, whatever face was measured, and the conduction offsets on 40, many of them derived from measured gaps. They were 0.91 and 0.93 eV off (root mean square). Half of the valence offsets were within 0.38 eV, but 19 missed by over 1 eV, and the worst by 3.9 eV. Sorted afterwards, those with a face that is said to be made neutral by a partly filled plane, or with a warning of a field, did no better than predicting no change, and those with a gap of over 6 eV were about 1.2 eV off. The work and the dipole are unchecked. About a fifth of the library was added after this comparison: most of its magnets, ordered alloys and semimetals, every crystal of over 24 atoms, and those with Pr, Nd or a noble gas.", "properties": {"valence offset": {"bar": "missed, with a mean error in a change of 0.92 eV, against a bar of 0.35 and 1.76 for predicting no change", "least_change_taken_as_resolved": "0.95 eV"}, "conduction offset": {"bar": "missed, with a mean error in a change of 0.70 eV, against a bar of 0.35 and 1.42 for predicting no change", "least_change_taken_as_resolved": "0.95 eV"}}}, "known_limit": "Our DFT code often warns that a k-mesh, which is shifted off Γ, lacks the crystal's symmetry. For 107 bulk crystals with that warning, the HSE06 gaps were within 0.1 eV of VASP's. Its effect on the slabs is untested.", "warnings": ["Nothing tests how far the two crystals would react in time, or whether this interface could be grown. Other faces, endings or oxygen contents can give very different values."], "caution": "Some of these results are doubtful; see the notes after them.", "substrate": {"formula": "BiInO3", "space_group": "Pna2_1", "lattice_lengths_A": [5.972, 5.618, 8.322], "face": "(010)", "cells_in_the_ending": 1, "outer_planes_before_relaxing": "O₂, O at 0.5 Å, Bi₂In₂ at 1.1 Å, O₂ at 1.9 Å", "on_the_relaxed_bare_face": "each element's outermost atom lies at a depth of 0.0 Å for O, 0.7 Å for Bi and 1.1 Å for In", "hse06_gap_eV": 3.68, "r2scan_rvv10_gap_without_spin_orbit_coupling_eV": 3.42, "spin_orbit_coupling_included": true, "bare_ionisation_energy_eV": 6.65, "bare_electron_affinity_eV": 2.98}, "film": {"formula": "ZnTe", "space_group": "F-43m", "lattice_lengths_A": [6.085, 6.085, 6.085], "face": "(110)", "cells_in_the_ending": 1, "outer_planes_before_relaxing": "ZnTe, ZnTe at 2.2 Å", "on_the_relaxed_bare_face": "each element's outermost atom lies at a depth of 0.0 Å for Te and 0.8 Å for Zn", "note": "The lattice lengths are the unstrained crystal's, and the bare levels the strained film's.", "hse06_gap_eV": 2.03, "r2scan_rvv10_gap_without_spin_orbit_coupling_eV": 1.83, "spin_orbit_coupling_included": true, "bare_ionisation_energy_eV": 5.34, "bare_electron_affinity_eV": 3.31}, "fit": "2 cells of ZnTe(110) on 1 of BiInO₃(010), with [001] along [100], in 49.7 Å² and 106 atoms; the film is strained by −1.9% and −3.3% in the plane and +1.9% along its normal", "values": {"valence_offset_eV": 1.63, "conduction_offset_eV": -0.01, "work_of_separation_J_per_m2": 1.02, "shortest_distance_across_A": 1.94, "interface_dipole_eV": 0.32, "alignment": "between types I and II, as the two conduction edges are nearly level"}, "standard_errors": {}, "definitions": {"valence_offset_eV": "The film's valence edge less the substrate's.", "conduction_offset_eV": "The film's conduction edge less the substrate's.", "work_of_separation_J_per_m2": "The energy to part the interface into two relaxed slabs, with the film still strained.", "shortest_distance_across_A": "The shortest distance between an atom of the substrate and one of the film.", "interface_dipole_eV": "How far joining raises the film's levels against the substrate's, from where a common vacuum level puts them."}, "search": ["the learned potential PET-MAD, with D3's dispersion, relaxed 32 placings, and has a work of separation of 1.05 J/m² for this one", "BiInO₃ ends, before relaxing and in one cell of its face, in O₂, O at 0.5 Å, Bi₂In₂ at 1.1 Å, O₂ at 1.9 Å", "ZnTe ends, before relaxing and in one cell of its face, in ZnTe, ZnTe at 2.2 Å"], "other_endings": [], "bonding": "shortest distance across 1.94 Å (Zn–O, the film's atom first); contacts within 1.17 times their covalent radii and 0.7 Å of both atoms' shortest: Zn–O 4.0 per nm² at 1.94–1.99 Å, Te–In 4.0 per nm² at 2.98–3.11 Å", "structure": {"cell_A": [[5.972, 0.0, 0.0], [0.0, 8.322, 0.0], [0.0, 0.0, 51.2]], "symbols": "O O O Bi In In Bi O O O O O O Bi In In Bi O O O O O O Bi In In Bi O O O O O O Bi In In Bi O O O O O O Bi In In Bi O O O O O O Bi In In Bi O O O O O O Bi In In Bi O O O Zn Te Zn Te Zn Te Zn Te Zn Te Zn Te Zn Te Zn Te Zn Te Zn Te Zn Te Zn Te Zn Te Zn Te Zn Te Zn Te Zn Te Zn Te", "substrate_atoms": 70, "positions_from_the_learned_potential_A": [[4.52, 7.03, 6.6], [4.24, 1.94, 6.74], [5.77, 4.33, 7.12], [3.59, 3.95, 7.3], [0.15, 6.37, 7.66], [0.11, 2.24, 7.71], [3.06, 8.3, 7.27], [0.47, 0.25, 8.3], [2.16, 6.23, 8.26], [1.92, 2.89, 8.52], [4.62, 3.12, 9.19], [5.12, 6.32, 9.57], [3.4, 0.26, 9.45], [5.68, 0.03, 10.34], [2.98, 2.26, 10.26], [3.04, 6.46, 10.2], [0.4, 4.25, 10.32], [2.68, 4.47, 10.96], [0.99, 2.2, 11.16], [1.3, 7.11, 11.36], [4.21, 7.12, 11.98], [3.97, 2.22, 12.18], [5.69, 4.45, 12.43], [3.34, 4.17, 13.07], [0.0, 6.47, 13.07], [5.97, 2.31, 13.07], [2.64, 0.01, 13.08], [0.28, 0.29, 13.72], [2.01, 6.38, 13.97], [1.76, 2.96, 14.17], [4.74, 2.96, 14.79], [4.99, 6.38, 14.98], [3.26, 0.29, 15.24], [5.62, 0.01, 15.87], [2.98, 2.31, 15.88], [2.99, 6.47, 15.88], [0.35, 4.17, 15.89], [2.71, 4.45, 16.53], [0.98, 2.22, 16.78], [1.23, 7.12, 16.98], [4.21, 7.12, 17.6], [3.97, 2.22, 17.79], [5.69, 4.45, 18.05], [3.34, 4.17, 18.68], [0.0, 6.47, 18.69], [5.97, 2.31, 18.69], [2.64, 0.01, 18.7], [0.28, 0.29, 19.33], [2.01, 6.38, 19.59], [1.76, 2.96, 19.79], [4.7, 2.93, 20.43], [5.0, 6.38, 20.61], [3.31, 0.31, 20.81], [5.56, 0.1, 21.45], [2.93, 2.31, 21.55], [2.99, 6.44, 21.5], [0.29, 4.19, 21.44], [2.6, 4.47, 22.29], [0.89, 2.21, 22.32], [1.41, 7.36, 22.66], [4.21, 7.11, 23.18], [3.82, 1.88, 23.42], [5.47, 4.42, 23.47], [2.97, 4.24, 24.5], [5.96, 6.4, 24.14], [5.79, 2.25, 24.17], [2.66, 8.13, 24.43], [0.39, 0.24, 24.89], [1.88, 6.09, 24.99], [1.26, 3.21, 25.37], [5.71, 8.29, 43.83], [4.46, 2.05, 44.6], [3.23, 2.05, 42.28], [1.66, 8.29, 42.13], [0.2, 8.28, 39.96], [4.62, 2.04, 40.02], [3.21, 2.04, 37.8], [1.66, 8.28, 37.8], [0.22, 8.28, 35.61], [4.65, 2.04, 35.61], [3.21, 2.04, 33.42], [1.66, 8.28, 33.42], [0.27, 8.26, 31.19], [4.7, 2.02, 31.28], [3.16, 2.04, 29.21], [1.64, 8.29, 28.94], [0.02, 0.09, 26.82], [4.4, 2.11, 26.95], [5.71, 4.13, 43.83], [4.46, 6.21, 44.6], [3.23, 6.21, 42.28], [1.66, 4.13, 42.13], [0.2, 4.12, 39.96], [4.62, 6.21, 40.02], [3.21, 6.2, 37.8], [1.66, 4.12, 37.8], [0.22, 4.12, 35.61], [4.65, 6.2, 35.61], [3.21, 6.2, 33.42], [1.66, 4.12, 33.42], [0.19, 4.16, 31.26], [4.62, 6.23, 31.21], [3.2, 6.22, 29.0], [1.68, 4.14, 29.14], [0.36, 3.91, 26.93], [4.77, 6.09, 26.87]], "relaxed_positions_A": [[4.52, 7.03, 6.6], [4.24, 1.94, 6.74], [5.77, 4.33, 7.12], [3.59, 3.95, 7.3], [0.15, 6.37, 7.66], [0.11, 2.24, 7.71], [3.06, 8.3, 7.27], [0.47, 0.25, 8.3], [2.16, 6.23, 8.26], [1.92, 2.89, 8.52], [4.62, 3.12, 9.19], [5.12, 6.32, 9.57], [3.4, 0.26, 9.45], [5.68, 0.03, 10.34], [2.98, 2.26, 10.26], [3.04, 6.46, 10.2], [0.4, 4.25, 10.32], [2.68, 4.47, 10.96], [0.99, 2.2, 11.16], [1.3, 7.11, 11.36], [4.21, 7.12, 11.98], [3.97, 2.22, 12.18], [5.69, 4.45, 12.43], [3.34, 4.17, 13.07], [0.0, 6.47, 13.07], [5.97, 2.31, 13.07], [2.64, 0.01, 13.08], [0.28, 0.29, 13.72], [2.01, 6.38, 13.97], [1.76, 2.96, 14.17], [4.74, 2.96, 14.79], [4.99, 6.38, 14.98], [3.26, 0.29, 15.24], [5.62, 0.01, 15.87], [2.98, 2.31, 15.88], [2.99, 6.47, 15.88], [0.35, 4.17, 15.89], [2.71, 4.45, 16.53], [0.98, 2.22, 16.78], [1.23, 7.12, 16.98], [4.21, 7.12, 17.6], [3.97, 2.22, 17.79], [5.69, 4.45, 18.05], [3.34, 4.17, 18.68], [0.0, 6.47, 18.69], [5.97, 2.31, 18.69], [2.64, 0.01, 18.7], [0.28, 0.29, 19.33], [2.01, 6.38, 19.59], [1.76, 2.96, 19.79], [4.69, 2.95, 20.41], [4.99, 6.38, 20.61], [3.31, 0.31, 20.8], [5.56, 0.1, 21.45], [2.92, 2.31, 21.55], [2.98, 6.44, 21.5], [0.28, 4.19, 21.46], [2.59, 4.47, 22.28], [0.88, 2.21, 22.32], [1.39, 7.35, 22.65], [4.2, 7.11, 23.17], [3.83, 1.89, 23.41], [5.47, 4.42, 23.47], [2.96, 4.25, 24.5], [5.94, 6.4, 24.15], [5.8, 2.25, 24.17], [2.64, 8.13, 24.43], [0.39, 0.24, 24.88], [1.88, 6.1, 24.97], [1.27, 3.21, 25.36], [5.72, 8.3, 43.85], [4.46, 2.06, 44.63], [3.24, 2.06, 42.31], [1.67, 8.3, 42.16], [0.21, 8.29, 39.98], [4.63, 2.05, 40.05], [3.22, 2.05, 37.83], [1.67, 8.29, 37.83], [0.23, 8.29, 35.64], [4.66, 2.05, 35.64], [3.22, 2.05, 33.44], [1.67, 8.29, 33.44], [0.29, 8.25, 31.2], [4.71, 2.02, 31.3], [3.17, 2.04, 29.24], [1.65, 8.29, 28.94], [0.02, 0.1, 26.83], [4.4, 2.11, 26.94], [5.72, 4.14, 43.85], [4.46, 6.22, 44.63], [3.24, 6.22, 42.31], [1.67, 4.14, 42.16], [0.21, 4.13, 39.98], [4.63, 6.21, 40.05], [3.22, 6.21, 37.83], [1.67, 4.13, 37.83], [0.23, 4.13, 35.64], [4.66, 6.21, 35.64], [3.22, 6.21, 33.44], [1.67, 4.13, 33.44], [0.19, 4.16, 31.28], [4.63, 6.24, 31.23], [3.21, 6.22, 29.01], [1.69, 4.14, 29.15], [0.37, 3.9, 26.94], [4.78, 6.08, 26.88]], "largest_force_eV_per_A": 0.067}, "notes_on_the_results": {"warnings": ["The comparison with measurements had no search of the whole zone, and took every spin–orbit shift from r²SCAN, so it doesn't test how the edges of BiInO₃ are found here."]}, "run_times": ["structure search with the learned potential PET-MAD and D3 (106 atoms): 282 s on 16 vCPUs (AMD EPYC).", "r²SCAN+rVV10 potentials and edges of a bulk crystal in our DFT code, 2 runs (2 to 20 atoms): 4 to 10 s each on 16 vCPUs (AMD EPYC).", "HSE06 band edges of a bulk crystal in our DFT code (20 atoms): 13 s on 60 vCPUs (AMD EPYC).", "HSE06 band edges of a bulk crystal in our DFT code (2 atoms): 26 s on 16 vCPUs (Intel Xeon).", "r²SCAN+rVV10 relaxation of a slab in our DFT code, 3 runs (36 to 106 atoms): 28 to 171 s each on 16 vCPUs (AMD EPYC).", "r²SCAN+rVV10 single point of a slab in our DFT code, 3 runs (36 to 106 atoms): 46 to 142 s each on 16 vCPUs (AMD EPYC, Intel Xeon).", "HSE06 band edges of BiInO₃, at listed points and over the zone, in our DFT code (20 atoms): 39 s on 16 vCPUs (Intel Xeon).", "HSE06 band edges of BiInO₃ over the zone, without and with spin–orbit coupling, each started from r²SCAN, in our DFT code (20 atoms): 426 s on 16 vCPUs (Intel Xeon).", "HSE06 band edges of ZnTe, at listed points and over the zone, in our DFT code (2 atoms): 11 s on 16 vCPUs (Intel Xeon)."]}